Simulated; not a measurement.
{"property": "how strain changes a point defect's energies", "host": "4H-SiC", "formula": "SiC", "defect": "Cd on a site of Si", "symbol": "Cd_Si", "method": "Plane-wave PAW DFT, in a supercell of 400 sites with one k-point at Γ, Gaussian smearing of 0.01 eV and no symmetry, at 0 K and without vibrations, dispersion or spin–orbit coupling. Each charge starts from its own lowest site, structure and spin, which a search of many sites, rebonded shapes and random moves had found in r²SCAN and HSE06, without strain. HSE06 relaxed the atoms to 0.005 eV/Å without strain, and to 0.01 at each strain of the series. DD-r²SCAN and r²SCAN each moved the atoms again, without strain. Each method has its own lattice and elastic constants, and its cutoff's middle is 390 eV in HSE06, 450 eV in DD-r²SCAN and 450 eV in r²SCAN. DD-r²SCAN is a dielectric-dependent global hybrid on r²SCAN, whose 15.1% of exact exchange is the inverse of r²SCAN's optical permittivity. G₀W₀ gives only the slope of the host's gap, on r²SCAN's orbitals and lattice and among 6×6×2 k-points. Each relaxed cell was searched for lower electronic states, with an open shell's net spin held. A strained one starts from the unstrained structure and magnetic order, so another form may come lower under strain. Dipoles come from the stress less the perfect supercell's, averaged over the defect's own symmetry. Charged formation energies have Kumagai and Oba's correction, with r²SCAN's static permittivity and its slope in the strain. Their dipoles take the band edge's own slope, in place of the program's estimated offset.", "known_error": "Against measurements, and as a share of their mean size, HSE06 missed the volumes of 12 dopants in Si, Ge, GaAs and diamond by 20% on average, the pressure shifts of 16 levels in Si, Ge, GaAs and InP by 19%, and the traceless dipoles of 6 defects in Si and diamond by 26%, with every clear sign right. Most of those levels' shifts are largely the band's own. No other host was checked, and so no oxide or nitride.", "definitions": "Strain and stress are positive in tension. The conventional cell's a lies along x and its b in the plane of x and y, and tensors are listed as xx, yy, zz, yz, xz and xy. The elastic dipole is minus the formation energy's slope in the strain, with the atoms' chemical potentials fixed. The relaxation volume is that energy's slope in the pressure, where 1 Å³ is 6.24 meV/GPa. It's the crystal's change of volume at a fixed number of sites. An atom's listed neighbours are only its nearest, and may leave out bonds that are over about a tenth longer. A charged defect's values depend on where its electrons go, and have the Fermi level tied to the valence band's top unless they name the conduction band. Where a strain splits either edge, dipoles and slopes take its mean, while the series takes the highest valence state and the lowest conduction one. Under biaxial strain the crystal is a film on the named plane with a free face, and under uniaxial stress a bar along the named direction with free sides, both by linear elasticity. Slopes are for the printed orientation under each equivalent plane or direction. The series takes at each sign the one that lowers the energy most, as if the defect could turn. Each charge is oriented and turned by itself, so the difference of two charges' printed slopes needn't be a level's. The values hold only for the printed form and its copies under the host's symmetry. Any form on an unlike site or along an unlike bond (basal instead of along c, or the reverse) wasn't strained, though it can lie close in energy and have slopes of the other sign.", "notes": ["By the search it can also take the charge +1, at which it wasn't strained."], "host_crystal": {"space_group": "P6_3mc", "a_b_c_Å": {"HSE06": [3.073, 3.073, 10.056], "DD-r²SCAN": [3.069, 3.069, 10.048], "r²SCAN": [3.078, 3.078, 10.077]}, "volume_per_atom_Å3": {"HSE06": 10.28, "DD-r²SCAN": 10.25, "r²SCAN": 10.33}, "bulk_modulus_GPa": {"HSE06": 233, "DD-r²SCAN": 235, "r²SCAN": 227}, "elastic_constants_in_HSE06_GPa": {"C11": 528, "C12": 115, "C13": 58, "C33": 577, "C44": 171, "C66": 207}, "band_gap_eV": {"HSE06": 3.15, "DD-r²SCAN": 3.51, "r²SCAN": 2.61}, "gap_under_pressure_meV_per_GPa": {"HSE06": 2.4, "DD-r²SCAN": 3.0, "r²SCAN": 2.2, "G₀W₀": 4.4}, "dipole_to_add_per_unit_charge_for_the_conduction_band_in_HSE06_eV": [-2.6, -2.6, 6.7, 0.0, 0.0, 0.0]}, "states": [{"charge": 0, "net_spin_μB": 2, "structure_in_HSE06": {"point_group_within_0.04_Å": "3m", "in_words": "One Cd has 4 C at 2.11 to 2.18 Å, and lies on a site of Si, which in the perfect crystal has 4 neighbours at a mean 1.89 Å. The largest moments, in μB, are 0.31 on C, 0.31 on C, 0.31 on C and 0.22 on Cd.", "nearest_atoms_Å": ["Cd 0.00 0.00 0.00", "C 0.00 0.00 2.11", "C -1.76 1.02 -0.79", "C 1.76 1.02 -0.79", "C 0.00 -2.03 -0.79"]}, "Bader_charges_and_volumes_in_HSE06": "Cd +0.76 e and 14.7 Å³; the perfect host's C -2.87 e and 16.3 Å³; the perfect host's Si +2.87 e and 4.3 Å³", "elastic_dipole_eV": {"HSE06": [12.0, 12.0, 20.5, 0.0, 0.0, 0.0], "DD-r²SCAN": [12.2, 12.2, 20.8, 0.0, 0.0, 0.0], "r²SCAN": [11.7, 11.7, 20.1, 0.0, 0.0, 0.0]}, "relaxation_volume_Å3": {"HSE06": 10.2, "DD-r²SCAN": 10.3, "r²SCAN": 10.3}, "slopes_of_the_formation_energy": {"meV_per_%_of_biaxial_strain": {"(0 0 1)": {"HSE06": -199, "DD-r²SCAN": -206, "r²SCAN": -199}}, "meV_per_%_of_strain_under_uniaxial_stress": {"[1 0 0], [1 1 0], [0 1 0]": {"HSE06": -79, "DD-r²SCAN": -82, "r²SCAN": -80}}}}, {"charge": -1, "net_spin_μB": 1, "structure_in_HSE06": {"point_group_within_0.04_Å": "m", "in_words": "One Cd has 4 C at 2.13 to 2.23 Å, and lies on a site of Si, which in the perfect crystal has 4 neighbours at a mean 1.89 Å. The host's other largest moves are C by 0.30 Å. The largest moments, in μB, are 0.37 on C and 0.11 on Cd.", "nearest_atoms_Å": ["Cd 0.00 0.00 0.00", "C 1.76 -0.95 -0.75", "C -1.76 -0.95 -0.75", "C 0.00 0.05 2.13", "C 0.00 2.09 -0.76"]}, "Bader_charges_and_volumes_in_HSE06": "Cd +0.74 e and 14.6 Å³", "elastic_dipole_eV": {"HSE06": [16.2, 9.9, 20.7, 1.4, 0.0, 0.0], "DD-r²SCAN": [16.5, 10.2, 21.0, 1.5, 0.0, 0.0], "r²SCAN": [15.9, 9.2, 20.6, 1.0, 0.0, 0.0]}, "relaxation_volume_Å3": {"HSE06": 10.8, "DD-r²SCAN": 10.9, "r²SCAN": 10.8}, "relaxation_volume_with_the_Fermi_level_at_the_conduction_band_Å3": {"HSE06": 10.4, "DD-r²SCAN": 10.4, "r²SCAN": 10.4}, "slopes_of_the_formation_energy": {"meV_per_%_of_biaxial_strain": {"(0 0 1)": {"HSE06": -220, "DD-r²SCAN": -229, "r²SCAN": -214}}, "meV_per_%_of_strain_under_uniaxial_stress": {"[1 0 0]": {"HSE06": -125, "DD-r²SCAN": -129, "r²SCAN": -126}, "[1 1 0], [0 1 0]": {"HSE06": -68, "DD-r²SCAN": -73, "r²SCAN": -66}}}}, {"charge": -2, "net_spin_μB": 0, "structure_in_HSE06": {"point_group_within_0.1_Å": "3m", "in_words": "One Cd has 4 C at 2.15 to 2.17 Å, and lies on a site of Si, which in the perfect crystal has 4 neighbours at a mean 1.88 Å. The host's other largest moves are C by 0.30 Å.", "nearest_atoms_Å": ["Cd 0.00 0.00 0.00", "C 0.00 0.00 2.15", "C 1.76 1.02 -0.76", "C 0.00 -2.03 -0.76", "C -1.76 1.02 -0.76"]}, "Bader_charges_and_volumes_in_HSE06": "Cd +0.76 e and 14.3 Å³", "elastic_dipole_eV": {"HSE06": [14.1, 14.1, 22.7, 0.0, 0.0, 0.0], "DD-r²SCAN": [14.4, 14.4, 23.1, 0.0, 0.0, 0.0], "r²SCAN": [13.6, 13.6, 22.4, 0.0, 0.0, 0.0]}, "relaxation_volume_Å3": {"HSE06": 11.7, "DD-r²SCAN": 11.8, "r²SCAN": 11.7}, "relaxation_volume_with_the_Fermi_level_at_the_conduction_band_Å3": {"HSE06": 10.9, "DD-r²SCAN": 10.9, "r²SCAN": 11.0}, "slopes_of_the_formation_energy": {"meV_per_%_of_biaxial_strain": {"(0 0 1)": {"HSE06": -236, "DD-r²SCAN": -245, "r²SCAN": -232}}, "meV_per_%_of_strain_under_uniaxial_stress": {"[1 0 0], [1 1 0], [0 1 0]": {"HSE06": -93, "DD-r²SCAN": -98, "r²SCAN": -93}}}}], "levels": [{"transition": "(0/-1)", "above_the_valence_band_eV": {"HSE06": 1.04, "DD-r²SCAN": 1.2, "r²SCAN": 0.78}, "growth_of_its_distance_from_the_valence_band_meV_per_GPa": {"HSE06": 3, "DD-r²SCAN": 4, "r²SCAN": 3}, "growth_of_its_distance_from_the_conduction_band_meV_per_GPa": {"HSE06": -1, "DD-r²SCAN": -1, "r²SCAN": -1}}, {"transition": "(-1/-2)", "notes": ["These charges' lowest forms are different centres, on unlike sites. So this level and its shifts hold only if the defect can move from one to the other."], "above_the_valence_band_eV": {"HSE06": 1.47, "DD-r²SCAN": 1.64, "r²SCAN": 1.2}, "growth_of_its_distance_from_the_valence_band_meV_per_GPa": {"HSE06": 6, "DD-r²SCAN": 6, "r²SCAN": 6}, "growth_of_its_distance_from_the_conduction_band_meV_per_GPa": {"HSE06": -3, "DD-r²SCAN": -3, "r²SCAN": -4}}], "agreement_of_the_methods": "Each of the defect's volumes and slopes has 3 methods. Of the 13 that aren't close to zero, they agree on every sign, and their range is a median 3% of the largest size. They agree on the order of the charges' volumes.", "series_in_HSE06": {"hydrostatic_pressure": {"volume_change_%": [-1.5, 0.0, 1.5], "pressure_GPa": [3.6, 0.0, -3.38], "band_gap_eV": [3.154, 3.146, 3.137], "charge_0": {"change_in_formation_energy_meV": [225, 0, -221], "mean_distance_from_Cd_to_its_4_nearest_C_Å": [2.151, 2.163, 2.174]}, "charge_-1": {"change_in_formation_energy_meV": [237, 0, -232], "mean_distance_from_Cd_to_its_4_nearest_C_Å": [2.145, 2.157, 2.169]}, "charge_-2": {"change_in_formation_energy_meV": [255, 0, -250], "mean_distance_from_Cd_to_its_4_nearest_C_Å": [2.152, 2.163, 2.175]}, "(0/-1)_above_the_valence_band_eV": [1.052, 1.04, 1.029], "(-1/-2)_between_different_centres_above_the_valence_band_eV": [1.485, 1.467, 1.448]}, "biaxial_strain_on_(0 0 1)": {"strain_%": [-2.0, -1.0, 0.0, 1.0, 2.0], "stress_GPa": [-13.71, -6.58, 0.0, 6.06, 11.62], "volume_change_per_unit_strain": 1.8, "band_gap_eV": [2.986, 3.073, 3.146, 3.145, 3.042], "rise_of_the_valence_top_beyond_its_mean_slope_meV": [14, 3, 0, 62, 158], "charge_0": {"change_in_formation_energy_meV": [378, 194, 0, -203, -413], "mean_distance_from_Cd_to_its_4_nearest_C_Å": [2.133, 2.147, 2.163, 2.178, 2.194]}, "charge_-1": {"change_in_formation_energy_meV": [410, 213, 0, -285, -610], "mean_distance_from_Cd_to_its_4_nearest_C_Å": [2.129, 2.142, 2.157, 2.172, 2.187]}, "charge_-2": {"change_in_formation_energy_meV": [436, 227, 0, -361, -790], "mean_distance_from_Cd_to_its_4_nearest_C_Å": [2.135, 2.149, 2.163, 2.178, 2.194]}, "(0/-1)_above_the_valence_band_eV": [1.072, 1.058, 1.04, 0.958, 0.843], "(-1/-2)_between_different_centres_above_the_valence_band_eV": [1.493, 1.481, 1.467, 1.391, 1.287]}, "uniaxial_stress_along_[1 0 0]_unless_another_is_named": {"strain_%": [-1.0, 0.0, 1.0], "stress_GPa": [-5.12, 0.0, 4.87], "volume_change_per_unit_strain": 0.71, "band_gap_eV": [3.04, 3.146, 3.068], "rise_of_the_valence_top_beyond_its_mean_slope_meV": [55, 0, 50], "charge_0": {"change_in_formation_energy_meV": [73, 0, -84], "mean_distance_from_Cd_to_its_4_nearest_C_Å": [2.157, 2.163, 2.169]}, "charge_-1": {"direction": ["[1 1 0]", null, "[1 0 0]"], "change_in_formation_energy_meV": [1, 0, -176], "mean_distance_from_Cd_to_its_4_nearest_C_Å": [2.15, 2.157, 2.162]}, "charge_-2": {"change_in_formation_energy_meV": [-19, 0, -195], "mean_distance_from_Cd_to_its_4_nearest_C_Å": [2.158, 2.163, 2.169]}, "(0/-1)_above_the_valence_band_eV": [0.968, 1.04, 0.948], "(-1/-2)_between_different_centres_above_the_valence_band_eV": [1.446, 1.467, 1.448]}}, "run_times": ["HSE06 relaxation and search for lower states of the perfect supercell, in the DFT code (400 atoms): 36 s on one H200.", "HSE06 relaxation and search for lower states, in the DFT code, 3 runs (400 atoms): 32 to 45 s each on one H200.", "HSE06 relaxations and searches for lower states under strain of the perfect supercell, in the DFT code, 3 runs (400 atoms): 63 to 113 s each on one H200.", "HSE06 relaxations and searches for lower states under strain, in the DFT code, 3 runs (400 atoms): 179 to 195 s each on one H200.", "HSE06 relaxations and searches for lower states under strain of the perfect supercell, in the DFT code (400 atoms): 61 s on one H100.", "DD-r²SCAN relaxation and search for lower states of the perfect supercell, in the DFT code (400 atoms): 45 s on one H100.", "DD-r²SCAN relaxation and search for lower states, in the DFT code, 3 runs (400 atoms): 39 to 50 s each on one H200.", "r²SCAN relaxation and search for lower states of the perfect supercell, in the DFT code (400 atoms): 122 s on 16 vCPUs (AMD EPYC).", "r²SCAN relaxation and search for lower states, in the DFT code, 3 runs (400 atoms): 222 to 533 s each on 16 vCPUs (AMD EPYC, Intel Xeon)."]}